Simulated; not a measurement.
{"material": "P3₁21 GaAsO₄(0001) on P-3m1 Nd₂O₃(0001)", "family": "junctions of semiconductors and insulators", "design": {"substrate": "Nd2O3", "film": "GaAsO4", "fit": 1}, "method": "One abrupt interface between two stoichiometric slabs in vacuum, at 0 K, with the film strained to the substrate. Indices are on the axes of each space group's standard setting. Each crystal was relaxed beforehand in r²SCAN+rVV10 in VASP. The learned potential PET-MAD ranked its faces and endings, and with D3 chose the arrangement, and but for magnetic metals and some other magnets set the film's thinning and inner displacements and each slab's far face, which DFT holds as they are. r²SCAN+rVV10 in our DFT code (PAW, 480 eV, dipole correction) relaxed up to 6 Å on each side of the interface, and the same atoms of each slab alone, for up to three pairs of endings. The values are those of the pair with the highest work of separation less the cost of its two cuts, which is the potential's less what the bare slabs gain in DFT. That pair's bare film is then compared, by its shape, with a table, made once beforehand, of the substrates that this library's calculations relaxed for the same cut of its face. Here the most like of them lies clearly above the lowest in a cell that tiles this one, of those with no more paired anions. So the film is also started from that lowest slab, strained to fit, and relaxed and run in the same way as the search's. It ends 0.12 J/m² lower, so the work of separation, the film's bare levels and the dipole are that film's. The field that carries the film's band edges to the interface in the joined cell is still fitted with the search's own film. Band edges are those of the unstrained bulk crystals in HSE06, plus any spin–orbit shift, lined up by the atoms' potentials in each slab's middle, and followed to the interface along any field there. The spin–orbit shifts of Nd₂O₃ and GaAsO₄ are from r²SCAN in VASP.", "check_against_measurements": {"summary": "The valence offsets were compared with published measurements on 103 pairs, whatever face was measured, and the conduction offsets on 40, many of them derived from measured gaps. They were 0.91 and 0.93 eV off (root mean square). Half of the valence offsets were within 0.38 eV, but 19 missed by over 1 eV, and the worst by 3.9 eV. Sorted afterwards, those with a face that is said to be made neutral by a partly filled plane, or with a warning of a field, did no better than predicting no change, and those with a gap of over 6 eV were about 1.2 eV off. The work and the dipole are unchecked. About a fifth of the library was added after this comparison: most of its magnets, ordered alloys and semimetals, every crystal of over 24 atoms, and those with Pr, Nd or a noble gas.", "properties": {"valence offset": {"bar": "missed, with a mean error in a change of 0.92 eV, against a bar of 0.35 and 1.76 for predicting no change", "least_change_taken_as_resolved": "0.95 eV"}, "conduction offset": {"bar": "missed, with a mean error in a change of 0.70 eV, against a bar of 0.35 and 1.42 for predicting no change", "least_change_taken_as_resolved": "0.95 eV"}}}, "warnings": ["The 4f electrons of Nd are held in the core, as for a trivalent atom, by pslibrary's PAW files with an added f projector that was set by agreement with VASP.", "In real Nd₂O₃, 4f levels can lie inside this gap, which may then be narrower by half an eV or more, and neither code has them.", "Nothing tests how far the two crystals would react in time, or whether this interface could be grown. Other faces, endings or oxygen contents can give very different values."], "caution": "Some of these results are doubtful; see the notes after them.", "substrate": {"formula": "Nd2O3", "space_group": "P-3m1", "lattice_lengths_A": [3.841, 3.841, 5.984], "face": "(0001)", "cells_in_the_ending": 1, "outer_planes_before_relaxing": "O, Nd at 0.6 Å, O at 2.1 Å", "on_the_relaxed_bare_face": "each element's outermost atom lies at a depth of 0.0 Å for O and 0.6 Å for Nd", "hse06_gap_eV": 5.27, "r2scan_rvv10_gap_without_spin_orbit_coupling_eV": 4.22, "spin_orbit_coupling_included": true, "bare_ionisation_energy_eV": 6.73, "bare_electron_affinity_eV": 1.46}, "film": {"formula": "GaAsO4", "space_group": "P3_121", "lattice_lengths_A": [4.926, 4.926, 11.423], "face": "(0001)", "cells_in_the_ending": 4, "outer_planes_before_relaxing": "Ga₂, O₄ at 0.5 Å, O₄ at 1.5 Å, As₄ at 1.9 Å", "on_the_relaxed_bare_face": "each element's outermost atom lies at a depth of 0.0 Å for O, 0.3 Å for Ga and 1.3 Å for As", "note": "The lattice lengths are the unstrained crystal's, and the bare levels the strained film's.", "hse06_gap_eV": 5.31, "r2scan_rvv10_gap_without_spin_orbit_coupling_eV": 4.0, "spin_orbit_coupling_included": true, "bare_ionisation_energy_eV": 9.39, "bare_electron_affinity_eV": 4.08}, "fit": "4 cells of GaAsO₄(0001) on 7 of Nd₂O₃(0001), with [11-20] along [5-4-10], in 89.4 Å² and 260 atoms; the film is strained by +3.2% and +3.2% in the plane and −1.6% along its normal", "values": {"valence_offset_eV": -1.91, "conduction_offset_eV": -1.87, "work_of_separation_J_per_m2": 1.64, "shortest_distance_across_A": 1.81, "interface_dipole_eV": 0.75, "alignment": "staggered (type II), with the lower conduction edge in GaAsO₄ and the higher valence edge in Nd₂O₃"}, "standard_errors": {}, "definitions": {"valence_offset_eV": "The film's valence edge less the substrate's.", "conduction_offset_eV": "The film's conduction edge less the substrate's.", "work_of_separation_J_per_m2": "The energy to part the interface into two relaxed slabs, with the film still strained.", "shortest_distance_across_A": "The shortest distance between an atom of the substrate and one of the film.", "interface_dipole_eV": "How far joining raises the film's levels against the substrate's, from where a common vacuum level puts them."}, "search": ["the learned potential PET-MAD, with D3's dispersion, relaxed 32 placings, and has a work of separation of 1.73 J/m² for this one, against its own bare slabs", "Nd₂O₃ ends, before relaxing and in one cell of its face, in O, Nd at 0.6 Å, O at 2.1 Å", "GaAsO₄(0001) is made neutral by a partly filled outer plane, and ends, before relaxing and in 4 cells of its face, in Ga₂, O₄ at 0.5 Å, O₄ at 1.5 Å, As₄ at 1.9 Å", "GaAsO₄ is chiral, and the search may have laid it in either hand", "the potential has no spin, and was given La in place of Nd"], "other_endings": [], "bonding": "shortest distance across 1.81 Å (Ga–O, the film's atom first); contacts within 1.17 times their covalent radii and 0.7 Å of both atoms' shortest: Ga–O 3.4 per nm² at 1.81–1.90 Å, As–O 1.1 per nm² at 1.89 Å, O–Nd 8.9 per nm² at 2.43–2.86 Å", "structure": {"cell_A": [[-1.921, 9.98, 0.0], [-7.682, -6.653, 0.0], [0.0, 0.0, 56.0]], "symbols": "O Nd O Nd O O Nd O Nd O O Nd O Nd O O Nd O Nd O O Nd O Nd O O Nd O Nd O O Nd O Nd O O Nd O Nd O O Nd O Nd O O Nd O Nd O O Nd O Nd O O Nd O Nd O O Nd O Nd O O Nd O Nd O O Nd O Nd O O Nd O Nd O O Nd O Nd O O Nd O Nd O O Nd O Nd O O Nd O Nd O O Nd O Nd O O Nd O Nd O O Nd O Nd O O Nd O Nd O O Nd O Nd O O Nd O Nd O O Nd O Nd O O Nd O Nd O Ga Ga O O O O O O O O As As As As O O O O O O O O Ga Ga Ga Ga O O O O O O O O As As As As O O O O O O O O Ga Ga Ga Ga O O O O O O O O As As As As O O O O O O O O Ga Ga Ga Ga O O O O O O O O As As As As O O O O O O O O Ga Ga Ga Ga O O O O O O O O As As As As O O O O O O O O Ga Ga", "substrate_atoms": 140, "positions_from_the_learned_potential_A": [[-5.76, -1.11, 6.95], [-3.84, -2.22, 7.63], [-5.76, -3.32, 9.2], [-5.76, -1.11, 10.73], [-3.84, -2.22, 11.43], [-5.76, -1.11, 13.24], [-3.84, -2.22, 13.88], [-5.76, -3.33, 15.36], [-5.76, -1.11, 16.83], [-3.84, -2.22, 17.48], [-5.76, -1.11, 19.22], [-3.84, -2.22, 19.86], [-5.76, -3.33, 21.34], [-5.76, -1.11, 22.82], [-3.84, -2.22, 23.46], [-5.74, -1.02, 25.21], [-3.89, -2.22, 25.93], [-5.79, -3.11, 27.55], [-5.83, -1.07, 28.98], [-3.99, -2.52, 30.12], [-7.68, 2.22, 6.95], [-5.76, 1.11, 7.63], [-7.68, 0.01, 9.2], [-7.68, 2.22, 10.73], [-5.76, 1.11, 11.43], [-7.68, 2.22, 13.24], [-5.76, 1.11, 13.88], [-7.68, 0.0, 15.36], [-7.68, 2.22, 16.83], [-5.76, 1.11, 17.48], [-7.68, 2.22, 19.22], [-5.76, 1.11, 19.86], [-7.68, 0.0, 21.34], [-7.68, 2.22, 22.82], [-5.76, 1.11, 23.46], [-7.68, 2.2, 25.34], [-5.79, 1.12, 26.19], [-7.58, -0.29, 27.42], [-7.86, 2.18, 29.74], [-5.79, 1.31, 29.25], [-3.84, 2.22, 6.95], [-1.92, 1.11, 7.63], [-3.84, 0.01, 9.2], [-3.84, 2.22, 10.73], [-1.92, 1.11, 11.43], [-3.84, 2.22, 13.24], [-1.92, 1.11, 13.88], [-3.84, 0.0, 15.36], [-3.84, 2.22, 16.83], [-1.92, 1.11, 17.48], [-3.84, 2.22, 19.22], [-1.92, 1.11, 19.86], [-3.84, 0.0, 21.34], [-3.84, 2.22, 22.82], [-1.92, 1.11, 23.46], [-3.84, 2.15, 25.32], [-2.0, 1.16, 26.1], [-3.99, -0.45, 27.57], [-3.75, 2.16, 29.79], [-1.9, 1.0, 28.68], [-5.76, 5.54, 6.95], [-3.84, 4.43, 7.63], [-5.76, 3.33, 9.2], [-5.76, 5.54, 10.73], [-3.84, 4.44, 11.43], [-5.76, 5.54, 13.24], [-3.84, 4.44, 13.88], [-5.76, 3.33, 15.36], [-5.76, 5.54, 16.83], [-3.84, 4.44, 17.48], [-5.76, 5.54, 19.22], [-3.84, 4.44, 19.86], [-5.76, 3.33, 21.34], [-5.76, 5.54, 22.82], [-3.84, 4.44, 23.46], [-5.78, 5.55, 25.2], [-3.88, 4.41, 25.95], [-5.64, 3.54, 27.21], [-5.89, 5.28, 28.88], [-3.87, 4.39, 29.6], [-7.68, -4.44, 6.95], [-7.68, 4.43, 7.63], [-7.68, -6.65, 9.2], [-7.68, -4.44, 10.73], [-7.68, 4.44, 11.43], [-7.68, -4.44, 13.24], [-7.68, 4.44, 13.88], [0.0, 0.0, 15.36], [-7.68, -4.44, 16.83], [-7.68, 4.44, 17.48], [-7.68, -4.44, 19.22], [-7.68, 4.44, 19.86], [0.0, 0.0, 21.34], [-7.68, -4.44, 22.82], [-7.68, 4.44, 23.46], [-7.71, -4.56, 25.37], [-7.61, 4.42, 26.03], [-2.0, 8.22, 28.34], [-7.82, -4.26, 29.09], [-8.13, 4.19, 28.5], [-1.92, 5.54, 6.95], [-7.68, -2.22, 7.63], [-1.92, 3.33, 9.2], [-1.92, 5.54, 10.73], [-7.68, -2.22, 11.43], [-1.92, 5.54, 13.24], [-7.68, -2.22, 13.88], [-1.92, 3.33, 15.36], [-1.92, 5.54, 16.83], [-7.68, -2.22, 17.48], [-1.92, 5.54, 19.22], [-7.68, -2.22, 19.86], [-1.92, 3.33, 21.34], [-1.92, 5.54, 22.82], [-7.68, -2.22, 23.46], [-1.94, 5.57, 25.26], [-7.63, -2.23, 25.94], [-1.66, 3.57, 27.5], [-2.05, 5.65, 28.78], [-7.81, -2.1, 29.86], [-1.92, -1.11, 6.95], [-1.92, 7.76, 7.63], [-3.84, 6.66, 9.2], [-1.92, -1.11, 10.73], [-1.92, 7.76, 11.43], [-1.92, -1.11, 13.24], [-1.92, 7.76, 13.88], [-3.84, 6.65, 15.36], [-1.92, -1.11, 16.83], [-1.92, 7.76, 17.48], [-1.92, -1.11, 19.22], [-1.92, 7.76, 19.86], [-3.84, 6.65, 21.34], [-1.92, -1.11, 22.82], [-1.92, 7.76, 23.46], [-1.86, -1.06, 25.41], [-1.87, 7.72, 25.98], [-4.21, 6.57, 27.59], [-2.17, -1.26, 28.97], [-8.88, 0.14, 30.65], [-8.79, 0.23, 48.54], [-4.95, 3.59, 48.55], [-3.62, 2.4, 49.05], [-8.11, 1.9, 48.94], [-4.3, 5.27, 48.93], [-7.44, -0.95, 49.04], [-1.81, 3.78, 47.56], [-6.69, 4.04, 48.35], [-2.84, 7.38, 48.31], [-5.64, 0.46, 47.57], [-2.81, 2.44, 47.51], [-7.89, 3.02, 47.69], [-4.04, 6.36, 47.65], [-6.65, -0.88, 47.5], [-4.37, 2.88, 46.76], [-7.35, -6.1, 47.29], [-3.5, -2.74, 47.27], [-8.23, -0.46, 46.76], [-2.34, 0.95, 46.87], [-7.38, 2.31, 46.27], [-3.54, 5.63, 46.23], [-6.21, -2.36, 46.81], [-0.87, 0.27, 45.91], [-5.66, 1.83, 45.86], [-1.8, 5.13, 45.84], [-4.72, -3.05, 45.89], [-5.76, 0.19, 45.08], [-2.75, 8.52, 45.24], [-6.6, 5.2, 45.22], [-1.94, 3.48, 45.07], [-0.56, 1.25, 44.39], [-5.45, 2.86, 44.27], [-1.61, 6.2, 44.27], [-4.4, -2.08, 44.36], [-4.91, -0.56, 43.85], [-2.03, 7.76, 43.85], [-5.87, 4.43, 43.85], [-1.07, 2.77, 43.85], [-3.52, 0.31, 43.42], [-8.33, 1.97, 43.42], [-4.48, 5.3, 43.42], [-7.37, -3.02, 43.42], [-2.12, 2.77, 42.52], [-6.92, 4.43, 42.52], [-3.08, 7.76, 42.52], [-5.96, -0.56, 42.52], [-3.28, 1.45, 41.99], [-8.08, 3.11, 41.99], [-4.24, 6.44, 41.99], [-7.12, -1.88, 41.99], [-4.86, 2.21, 41.44], [-7.74, -6.1, 41.44], [-3.9, -2.78, 41.44], [-8.7, -1.11, 41.44], [-2.64, 0.54, 40.52], [-7.44, 2.2, 40.52], [-3.6, 5.53, 40.52], [-6.48, -2.79, 40.52], [-1.03, 0.19, 40.11], [-5.84, 1.85, 40.11], [-2.0, 5.18, 40.11], [-4.88, -3.14, 40.11], [-5.78, 0.21, 39.67], [-2.9, 8.53, 39.67], [-6.74, 5.2, 39.67], [-1.94, 3.54, 39.67], [-0.51, 1.09, 38.77], [-5.31, 2.76, 38.77], [-1.47, 6.08, 38.77], [-4.35, -2.23, 38.77], [-4.91, -0.57, 38.24], [-2.03, 7.75, 38.24], [-5.87, 4.42, 38.24], [-1.07, 2.76, 38.24], [-3.46, 0.41, 37.69], [-8.26, 2.08, 37.69], [-4.42, 5.4, 37.69], [-7.3, -2.91, 37.69], [-2.19, 2.66, 36.78], [-6.99, 4.32, 36.78], [-3.15, 7.65, 36.78], [-6.03, -0.67, 36.78], [-3.29, 1.45, 36.36], [-8.09, 3.11, 36.36], [-4.25, 6.44, 36.36], [-7.13, -1.88, 36.36], [-4.7, 2.27, 35.92], [-7.63, -6.16, 35.94], [-3.77, -2.81, 35.87], [-8.58, -1.18, 35.84], [-2.76, 0.55, 35.01], [-7.53, 2.25, 35.01], [-3.76, 5.55, 35.01], [-6.58, -2.76, 35.03], [-1.04, 0.12, 34.53], [-5.81, 1.98, 34.51], [-2.07, 5.12, 34.48], [-4.92, -3.22, 34.53], [-5.54, 0.22, 34.0], [-2.89, 8.38, 33.91], [-7.02, 5.1, 33.76], [-2.33, 3.43, 33.77], [-0.5, 1.34, 33.25], [-5.45, 2.92, 32.94], [-1.56, 6.25, 33.03], [-4.36, -2.01, 33.06], [-4.93, -0.4, 32.58], [-2.08, 7.85, 32.49], [-6.09, 4.43, 32.51], [-1.18, 2.76, 32.71], [-3.71, 0.28, 31.69], [-8.6, 2.31, 32.1], [-4.79, 5.52, 32.31], [-7.67, -2.7, 32.58], [-1.76, 2.48, 31.16], [-6.85, 4.28, 31.03], [-3.45, 7.9, 31.4], [-6.22, -0.58, 31.52], [-3.21, -2.75, 31.73], [-8.0, -1.2, 31.53]], "relaxed_positions_A": [[-5.76, -1.11, 6.95], [-3.84, -2.22, 7.63], [-5.76, -3.32, 9.2], [-5.76, -1.11, 10.73], [-3.84, -2.22, 11.43], [-5.76, -1.11, 13.24], [-3.84, -2.22, 13.88], [-5.76, -3.33, 15.36], [-5.76, -1.11, 16.83], [-3.84, -2.22, 17.48], [-5.76, -1.11, 19.22], [-3.84, -2.22, 19.86], [-5.76, -3.33, 21.34], [-5.76, -1.11, 22.82], [-3.84, -2.22, 23.46], [-5.76, -1.06, 25.14], [-3.89, -2.21, 25.82], [-5.79, -3.09, 27.39], [-5.81, -1.04, 28.77], [-3.94, -2.51, 29.84], [-7.68, 2.22, 6.95], [-5.76, 1.11, 7.63], [-7.68, 0.01, 9.2], [-7.68, 2.22, 10.73], [-5.76, 1.11, 11.43], [-7.68, 2.22, 13.24], [-5.76, 1.11, 13.88], [-7.68, 0.0, 15.36], [-7.68, 2.22, 16.83], [-5.76, 1.11, 17.48], [-7.68, 2.22, 19.22], [-5.76, 1.11, 19.86], [-7.68, 0.0, 21.34], [-7.68, 2.22, 22.82], [-5.76, 1.11, 23.46], [-7.69, 2.22, 25.28], [-5.79, 1.12, 25.99], [-7.56, -0.27, 27.29], [-7.76, 2.23, 29.46], [-5.73, 1.29, 29.13], [-3.84, 2.22, 6.95], [-1.92, 1.11, 7.63], [-3.84, 0.01, 9.2], [-3.84, 2.22, 10.73], [-1.92, 1.11, 11.43], [-3.84, 2.22, 13.24], [-1.92, 1.11, 13.88], [-3.84, 0.0, 15.36], [-3.84, 2.22, 16.83], [-1.92, 1.11, 17.48], [-3.84, 2.22, 19.22], [-1.92, 1.11, 19.86], [-3.84, 0.0, 21.34], [-3.84, 2.22, 22.82], [-1.92, 1.11, 23.46], [-3.85, 2.18, 25.23], [-2.0, 1.14, 25.92], [-4.0, -0.36, 27.4], [-3.67, 2.21, 29.23], [-1.78, 0.96, 28.34], [-5.76, 5.54, 6.95], [-3.84, 4.43, 7.63], [-5.76, 3.33, 9.2], [-5.76, 5.54, 10.73], [-3.84, 4.44, 11.43], [-5.76, 5.54, 13.24], [-3.84, 4.44, 13.88], [-5.76, 3.33, 15.36], [-5.76, 5.54, 16.83], [-3.84, 4.44, 17.48], [-5.76, 5.54, 19.22], [-3.84, 4.44, 19.86], [-5.76, 3.33, 21.34], [-5.76, 5.54, 22.82], [-3.84, 4.44, 23.46], [-5.78, 5.55, 25.17], [-3.87, 4.41, 25.84], [-5.58, 3.47, 27.16], [-5.85, 5.3, 28.67], [-3.84, 4.45, 29.41], [-7.68, -4.44, 6.95], [-7.68, 4.43, 7.63], [-7.68, -6.65, 9.2], [-7.68, -4.44, 10.73], [-7.68, 4.44, 11.43], [-7.68, -4.44, 13.24], [-7.68, 4.44, 13.88], [0.0, 0.0, 15.36], [-7.68, -4.44, 16.83], [-7.68, 4.44, 17.48], [-7.68, -4.44, 19.22], [-7.68, 4.44, 19.86], [0.0, 0.0, 21.34], [-7.68, -4.44, 22.82], [-7.68, 4.44, 23.46], [-7.69, -4.54, 25.38], [-7.59, 4.41, 25.91], [-1.94, 8.18, 28.22], [-7.79, -4.21, 28.76], [-8.07, 4.24, 28.33], [-1.92, 5.54, 6.95], [-7.68, -2.22, 7.63], [-1.92, 3.33, 9.2], [-1.92, 5.54, 10.73], [-7.68, -2.22, 11.43], [-1.92, 5.54, 13.24], [-7.68, -2.22, 13.88], [-1.92, 3.33, 15.36], [-1.92, 5.54, 16.83], [-7.68, -2.22, 17.48], [-1.92, 5.54, 19.22], [-7.68, -2.22, 19.86], [-1.92, 3.33, 21.34], [-1.92, 5.54, 22.82], [-7.68, -2.22, 23.46], [-1.93, 5.57, 25.23], [-7.64, -2.2, 25.83], [-1.8, 3.58, 27.38], [-2.04, 5.68, 28.61], [-7.81, -2.08, 29.61], [-1.92, -1.11, 6.95], [-1.92, 7.76, 7.63], [-3.84, 6.66, 9.2], [-1.92, -1.11, 10.73], [-1.92, 7.76, 11.43], [-1.92, -1.11, 13.24], [-1.92, 7.76, 13.88], [-3.84, 6.65, 15.36], [-1.92, -1.11, 16.83], [-1.92, 7.76, 17.48], [-1.92, -1.11, 19.22], [-1.92, 7.76, 19.86], [-3.84, 6.65, 21.34], [-1.92, -1.11, 22.82], [-1.92, 7.76, 23.46], [-1.86, -1.08, 25.37], [-1.86, 7.71, 25.87], [-4.15, 6.59, 27.42], [-2.14, -1.26, 28.72], [-8.79, 0.14, 30.53], [-8.7, 0.09, 48.17], [-4.86, 3.44, 48.19], [-3.53, 2.26, 48.69], [-8.03, 1.75, 48.57], [-4.21, 5.13, 48.56], [-7.35, -1.09, 48.68], [-1.72, 3.64, 47.2], [-6.6, 3.89, 47.98], [-2.75, 7.23, 47.94], [-5.55, 0.31, 47.2], [-2.72, 2.3, 47.15], [-7.8, 2.88, 47.32], [-3.96, 6.22, 47.29], [-6.56, -1.02, 47.14], [-4.29, 2.74, 46.39], [-7.27, -6.24, 46.93], [-3.41, -2.88, 46.9], [-8.14, -0.61, 46.4], [-2.25, 0.81, 46.51], [-7.29, 2.17, 45.91], [-3.45, 5.49, 45.86], [-6.12, -2.5, 46.45], [-0.78, 0.12, 45.54], [-5.57, 1.69, 45.5], [-1.71, 4.98, 45.48], [-4.63, -3.19, 45.52], [-5.67, 0.04, 44.72], [-2.66, 8.37, 44.87], [-6.51, 5.06, 44.86], [-1.85, 3.33, 44.71], [-0.47, 1.11, 44.03], [-5.36, 2.72, 43.91], [-1.52, 6.06, 43.9], [-4.31, -2.22, 44.0], [-4.82, -0.7, 43.49], [-1.94, 7.62, 43.49], [-5.78, 4.29, 43.49], [-0.98, 2.63, 43.49], [-3.44, 0.17, 43.06], [-8.24, 1.83, 43.06], [-4.4, 5.16, 43.06], [-7.28, -3.16, 43.06], [-2.03, 2.63, 42.16], [-6.83, 4.29, 42.16], [-2.99, 7.62, 42.16], [-5.87, -0.7, 42.16], [-3.19, 1.31, 41.62], [-7.99, 2.97, 41.62], [-4.15, 6.3, 41.62], [-7.03, -2.02, 41.62], [-4.77, 2.07, 41.08], [-7.65, -6.24, 41.08], [-3.81, -2.92, 41.08], [-8.61, -1.25, 41.08], [-2.55, 0.39, 40.16], [-7.35, 2.06, 40.16], [-3.51, 5.38, 40.16], [-6.39, -2.93, 40.16], [-0.95, 0.04, 39.74], [-5.75, 1.71, 39.74], [-1.91, 5.03, 39.74], [-4.79, -3.28, 39.74], [-5.69, 0.07, 39.31], [-2.81, 8.39, 39.31], [-6.65, 5.06, 39.31], [-1.85, 3.4, 39.31], [-0.42, 0.95, 38.41], [-5.22, 2.61, 38.41], [-1.38, 5.94, 38.41], [-4.26, -2.38, 38.41], [-4.82, -0.71, 37.88], [-1.94, 7.61, 37.88], [-5.78, 4.28, 37.88], [-0.98, 2.62, 37.88], [-3.37, 0.27, 37.33], [-8.17, 1.93, 37.33], [-4.33, 5.26, 37.33], [-7.21, -3.06, 37.33], [-2.1, 2.52, 36.41], [-6.9, 4.18, 36.41], [-3.06, 7.51, 36.41], [-5.94, -0.81, 36.41], [-3.2, 1.3, 35.99], [-8.0, 2.97, 35.99], [-4.16, 6.29, 35.99], [-7.04, -2.02, 35.99], [-4.61, 2.13, 35.61], [-7.55, -6.34, 35.54], [-3.69, -2.95, 35.54], [-8.52, -1.36, 35.55], [-2.65, 0.38, 34.69], [-7.42, 2.08, 34.68], [-3.66, 5.36, 34.69], [-6.48, -2.88, 34.67], [-0.95, -0.11, 34.1], [-5.69, 1.91, 34.15], [-1.98, 4.98, 34.13], [-4.8, -3.27, 34.13], [-5.41, 0.17, 33.64], [-2.76, 8.16, 33.46], [-6.93, 5.03, 33.43], [-2.25, 3.29, 33.44], [-0.56, 1.12, 32.8], [-5.29, 2.91, 32.66], [-1.37, 6.1, 32.78], [-4.2, -2.03, 32.76], [-4.79, -0.44, 32.21], [-1.87, 7.69, 32.0], [-5.94, 4.4, 32.21], [-1.17, 2.6, 32.31], [-3.61, 0.24, 31.29], [-8.48, 2.3, 31.78], [-4.68, 5.53, 32.08], [-7.56, -2.95, 32.23], [-1.76, 2.44, 30.75], [-6.69, 4.26, 30.72], [-3.33, 7.83, 30.98], [-6.12, -0.75, 31.23], [-3.07, -2.78, 31.41], [-7.9, -1.35, 31.32]], "largest_force_eV_per_A": 0.121}, "notes_on_the_results": {"warnings": ["The slab of GaAsO₄ carries a field, by which its levels are put 0.14 eV higher at the interface than in its middle. The values are less sure for that.", "GaAsO₄'s bare levels, and so the dipole, are those of its partly filled plane, and may be far from a real surface's. So may the line-up, where the crystals hardly bond.", "The joined cell has rearranged, moving an atom of O in Nd₂O₃ by 2.0 Å and an atom of Ga in GaAsO₄ by 1.6 Å, and another search could end elsewhere.", "Alone, the slab of GaAsO₄ has rearranged, moving an atom of Ga by 2.1 Å. Its bare levels are that slab's, and the work is measured against it.", "The joined cell is the search's own, and wasn't started again from the lower bare film, so it may not be the lowest. A lower one would have a higher work, and could have another line-up and dipole.", "The comparison with measurements had each search's own bare slabs and joined cell, so it doesn't test a work that is found this way."]}, "run_times": ["structure search with the learned potential PET-MAD and D3 (260 atoms): 987 s on 16 vCPUs (AMD EPYC).", "r²SCAN+rVV10 potentials and edges of a bulk crystal in our DFT code, 2 runs (5 to 18 atoms): 8 to 16 s each on 16 vCPUs (AMD EPYC).", "HSE06 band edges of a bulk crystal in our DFT code (5 atoms): 29 s on 16 vCPUs (AMD EPYC).", "HSE06 band edges of a bulk crystal in our DFT code (18 atoms): 16 s on 16 vCPUs (AMD EPYC).", "r²SCAN+rVV10 relaxation of a slab in our DFT code, 3 runs (120 to 260 atoms): 105 to 2,362 s each on 16 vCPUs (Intel Xeon).", "r²SCAN+rVV10 single point of a slab in our DFT code (260 atoms): 535 s on 60 vCPUs (Intel Xeon).", "r²SCAN+rVV10 single point of a slab in our DFT code, 2 runs (120 to 140 atoms): 86 to 179 s each on 16 vCPUs (Intel Xeon).", "r²SCAN+rVV10 relaxation of the film that starts from the table's slab in our DFT code (120 atoms): 333 s on 16 vCPUs (Intel Xeon).", "r²SCAN+rVV10 single point of the film that starts from the table's slab in our DFT code (120 atoms): 398 s on 16 vCPUs (Intel Xeon).", "HSE06 band edges of Nd₂O₃, at listed points and over the zone, in our DFT code (5 atoms): 13 s on 16 vCPUs (AMD EPYC).", "HSE06 band edges of GaAsO₄, at listed points and over the zone, in our DFT code (18 atoms): 21 s on 16 vCPUs (AMD EPYC)."]}